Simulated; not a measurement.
{"title": "Ordered monolayers of R–SiMe₂(NMe₂) (R = biphenyl-4-yl) on β-Si₃N₄(0001) with 6.0 OH and 6.0 NH per nm²", "method": "Plane-wave PAW DFT in VASP 6.6.1, at 0 K with no vibrations. rev-vdW-DF2 relaxed the structures, and r²SCAN+rVV10, optB88-vdW and BEEF-vdW are single points on those. The three vdW-DFs use VASP's recommended PAW datasets at 500 eV, and r²SCAN+rVV10 harder ones at 600 eV. The single points have real-space projectors, a dipole correction and on a metal a finer mesh of k-points than the relaxations. Smearing is Gaussian, of 0.15 eV on a metal and otherwise 0.03, and energies are extrapolated to none. At each density, rigid molecules with extended chains were packed from random starts, the learned potential PET-MAD-S with D3 relaxed and varied the best of those, and DFT relaxed the lowest few. The free molecule is the lowest of up to four conformers, with its chain extended.", "known_errors": "This kind of calculation missed our marks against measured monolayers, each of which was compared at its measured density, or else at the one with the lowest energy per molecule. For 33 layers the change of work function was off by 0.5 to 0.6 eV (69 to 87%, by the functional), mostly too negative, which is about as poor as guessing one value. Only 8 of those were measured from a clean face, and there rev-vdW-DF2 was off by 0.4 eV (56%). The tilts of 22 were off by 23° (109%), mostly too large. The thicknesses of 13 were off by 18%, and the densities of 18 by 19%, both mostly too small. The energies are unchecked. A second, harder search of 55 random layers found a packing over 0.1 eV lower for 3 of them, by up to 0.3 eV (16%). It moved their changes of work function, which depend strongly on the packing, by about 0.14 eV (12%) on average, and by up to 1.6 eV. Finer k-points moved 16 layers' energies by at most 0.02 eV (0.3% on average). The layer is a perfect crystal with at most three molecules in its cell, on a flat face. So small a cell can space the heads unevenly, which overstates a layer's crowding. A real layer has disordered chains, domains and pinholes, and may rebuild the face, as thiolates do on Cu, Ag and Au by binding adatoms. The search started from the stated form of the head, with acidic protons free to move, so another form may be lower. No barrier to forming the layer, or to its falling apart, was calculated. The energies leave out the entropy that a gas loses on binding, and any solvent, so they don't by themselves say which density forms. ", "face": {"name": "β-Si₃N₄(0001) with 6.0 OH and 6.0 NH per nm²", "made": "The slab was cut from the bulk crystal, with five atomic planes. Its lowest layers are held at the bulk's places, and their cut bonds are capped with H. Its top was annealed with the learned potential PET-MAD-S 1.6, and r²SCAN+rVV10 then chose among several forms. It keeps the lattice constants of r²SCAN+rVV10, and was relaxed again in each layer's own cell.", "caveat": "The crystal's own narrow channels run straight through the slab, to its held back. Its lowest empty level lies at its back.", "known_error": "The values are for the face as it was prepared, unless a doubt says otherwise."}, "molecule": {"formula": "C₁₆H₂₁NSi", "smiles": "CN(C)[Si](C)(C)c1ccc(cc1)c1ccccc1", "R": "biphenyl-4-yl"}, "equation": "O–H* + R–SiMe₂(NMe₂) → O–SiMe₂R* + HNMe₂", "notation": "* marks what is on the face, and a negative energy is downhill from the clean face and the gas. A tilt is from the face's normal, and the thickness runs from the clean face's highest atom to each molecule's highest, both other than H, and is averaged over the cell's molecules. The change of work function is that of the vacuum level over the face, against that under the slab. It leaves out band bending.", "layers": [{"molecules_per_nm²": 2.0, "area_per_molecule_Å²": 50.0, "molecules_in_the_cell": 1, "k_points": "3×3", "energy_per_area_in_rev-vdW-DF2_eV_per_nm²": -2.7, "tilt_of_each_tail_degrees": [56], "thickness_Å": 6.6, "each_molecule's_bonds_to_the_face_Å": ["Si–O 1.68"], "packings_relaxed_with_the_potential": 80, "DFT's_other_packings_above_it_eV_per_molecule": [0.01, 0.03]}], "structure_of_one_layer": {"molecules_per_nm²": 2.0, "cell_Å": [[6.579, 3.798, 0.0], [-6.579, 3.798, 0.0], [0.0, 0.0, 42.0]], "atoms_Å": ["Si 1.52 2.21 2.20 held", "H 1.97 1.46 1.00 held", "Si 3.91 4.01 2.20 held", "H 4.33 4.77 1.00 held", "Si 1.15 5.18 2.20 held", "H 0.28 5.16 1.00 held", "N 2.19 3.80 2.20 held", "N -0.20 2.39 2.20 held", "H -0.66 2.73 1.36 held", "N -1.97 6.22 2.20 held", "H -2.03 5.66 1.36 held", "N -4.41 2.78 2.20 held", "H -3.89 3.00 1.36 held", "Si -1.52 5.39 3.65 held", "Si -3.91 3.59 3.65 held", "Si -1.15 2.42 3.65 held", "N -2.19 3.80 3.65 held", "N 0.20 5.20 3.65 held", "N 1.97 1.37 3.65 held", "N 4.41 4.82 3.65 held", "Si 1.51 2.20 5.11", "Si 3.91 4.01 5.11", "Si 1.15 5.19 5.12", "N 2.19 3.80 5.14", "N -0.22 2.40 5.11", "N -1.96 6.21 5.11", "N -4.40 2.79 5.12", "Si -1.50 5.40 6.59", "Si -3.92 3.60 6.59", "Si -1.16 2.42 6.57", "N -2.19 3.80 6.68", "N 0.22 5.22 6.59", "N 1.93 1.37 6.58", "N 4.40 4.81 6.56", "Si 1.55 2.22 8.06", "Si 3.89 4.03 8.04", "Si 1.14 5.17 8.07", "N 2.19 3.81 8.20", "N -0.17 2.43 8.00", "H -0.48 3.18 8.63", "N -2.02 6.27 7.96", "H -2.12 5.70 8.80", "N -4.40 2.75 8.03", "H -3.60 2.63 8.68", "O 2.01 1.37 9.39", "H -4.74 4.20 9.28", "O 4.39 4.92 9.35", "H -1.27 1.45 9.19", "O 0.14 5.15 9.36", "Si -0.12 5.11 11.02", "C -1.83 5.78 11.31", "C 0.08 3.33 11.58", "C 1.11 6.17 11.96", "C 2.46 5.77 12.13", "C 3.32 6.48 12.96", "C 2.89 7.61 13.67", "C 1.55 8.00 13.51", "C 0.69 7.30 12.67", "C 3.82 8.38 14.52", "C 4.97 7.79 15.08", "C 5.89 8.55 15.80", "C 5.69 9.92 15.99", "C 4.55 10.52 15.46", "C 3.63 9.76 14.73", "H -2.03 5.83 12.39", "H -1.94 6.79 10.90", "H -2.62 5.15 10.87", "H 1.05 2.91 11.28", "H -0.71 2.68 11.17", "H 0.01 3.29 12.68", "H 2.84 4.90 11.58", "H 4.36 6.15 13.03", "H 1.17 8.87 14.06", "H -0.35 7.64 12.59", "H 5.13 6.72 14.97", "H 6.78 8.06 16.22", "H 6.43 10.51 16.53", "H 4.38 11.59 15.59", "H 2.77 10.27 14.28"]}, "run_times": ["rev-vdW-DF2 relaxation of a molecule in VASP, with the learned potential PET-MAD-S choosing the steps, 2 runs (39 atoms): 600 to 675 s each on 32 vCPUs (AMD EPYC).", "single points of a molecule in VASP, in rev-vdW-DF2, optB88-vdW, BEEF-vdW (39 atoms): 456 s on 32 vCPUs (Intel Xeon).", "single points of a molecule in VASP, in r²SCAN+rVV10 (39 atoms): 665 s on 32 vCPUs (AMD EPYC).", "rev-vdW-DF2 relaxation of a molecule in VASP, with the learned potential PET-MAD-S choosing the steps (10 atoms): 458 s on 8 vCPUs (AMD EPYC).", "single points of a molecule in VASP, in rev-vdW-DF2, optB88-vdW, BEEF-vdW (10 atoms): 708 s on 8 vCPUs (AMD EPYC).", "single points of a molecule in VASP, in r²SCAN+rVV10 (10 atoms): 599 s on 8 vCPUs (AMD EPYC).", "search over packings with the learned potential PET-MAD-S and D3 (79 atoms): 641 s on 16 vCPUs (AMD EPYC).", "rev-vdW-DF2 relaxation in VASP, with the learned potential PET-MAD-S choosing the steps, 3 runs (79 atoms): 278 to 455 s each on 32 vCPUs (AMD EPYC, Intel Xeon).", "rev-vdW-DF2 relaxation in VASP, with the learned potential PET-MAD-S choosing the steps, 2 runs (50 atoms): 471 to 631 s each on 16 vCPUs (AMD EPYC, Intel Xeon).", "single points in VASP, in rev-vdW-DF2, optB88-vdW, BEEF-vdW (79 atoms): 513 s on 32 vCPUs (Intel Xeon).", "single points in VASP, in r²SCAN+rVV10, 2 runs (50 to 79 atoms): 387 to 1,034 s each on 32 vCPUs (AMD EPYC).", "single points in VASP, in rev-vdW-DF2, with spin (79 atoms): 303 s on 32 vCPUs (Intel Xeon).", "single points in VASP, in rev-vdW-DF2, optB88-vdW, BEEF-vdW (50 atoms): 831 s on 16 vCPUs (AMD EPYC)."]}